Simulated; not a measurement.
{"material": "P6₃mc ZnS(10-10) on Pc Ag₂ZnSiS₄(010)", "family": "junctions of semiconductors and insulators", "design": {"substrate": "Ag2ZnSiS4", "film": "ZnS P6_3mc", "fit": 1}, "method": "One abrupt interface between two stoichiometric slabs in vacuum, at 0 K, with the film strained to the substrate. Each crystal was relaxed beforehand in r²SCAN+rVV10 in VASP. The learned potential PET-MAD ranked its faces and endings, and with D3 chose the arrangement, and but for a ferromagnet set the film's thinning and inner displacements and each slab's far face, which DFT holds as they are. r²SCAN+rVV10 in our DFT code (PAW, 480 eV, dipole correction) relaxed up to 6 Å on each side of the interface, and the same atoms of each slab alone, for up to three pairs of endings. The values are those of the pair with the highest work of separation less what its two cuts cost in the potential. Band edges are those of the unstrained bulk crystals in HSE06, plus any spin–orbit shift from r²SCAN in VASP, lined up by the atoms' potentials in each slab's middle, and followed to the interface along any field there.", "check_against_measurements": {"summary": "The valence offsets were compared with published measurements on 103 pairs, whatever face was measured, and the conduction offsets on 40, many of them derived from measured gaps. They were 0.91 and 0.93 eV off (root mean square). Half of the valence offsets were within 0.38 eV, but 19 missed by over 1 eV, and the worst by 3.9 eV. Sorted afterwards, those with a face that is said to be made neutral by a partly filled plane, or with a warning of a field, did no better than predicting no change, and those with a gap of over 6 eV were about 1.2 eV off. The work and the dipole are unchecked. About a fifth of the library was added after this comparison: most of its magnets, ordered alloys and semimetals, every crystal of over 24 atoms, and those with Pr, Nd or a noble gas.", "properties": {"valence offset": {"bar": "missed, with a mean error in a change of 0.92 eV, against a bar of 0.35 and 1.76 for predicting no change", "least_change_taken_as_resolved": "0.95 eV"}, "conduction offset": {"bar": "missed, with a mean error in a change of 0.70 eV, against a bar of 0.35 and 1.42 for predicting no change", "least_change_taken_as_resolved": "0.95 eV"}}}, "warnings": ["Nothing tests whether the two crystals would react, or whether this interface could be grown. Other faces, endings or oxygen contents can give very different values."], "caution": "Some of these results are doubtful; see the notes after them.", "substrate": {"formula": "Ag2ZnSiS4", "space_group": "Pc", "lattice_lengths_A": [6.402, 6.529, 10.095], "face": "(010)", "cells_in_the_ending": 1, "outer_planes_before_relaxing": "AgZnS₂, SiS at 1.0 Å, AgS at 1.3 Å", "hse06_gap_eV": 2.98, "spin_orbit_coupling_included": true, "bare_ionisation_energy_eV": 6.68, "bare_electron_affinity_eV": 3.7}, "film": {"formula": "ZnS", "space_group": "P6_3mc", "lattice_lengths_A": [3.796, 3.796, 12.425], "face": "(10-10)", "cells_in_the_ending": 1, "outer_planes_before_relaxing": "ZnS, Zn₂S₂ at 1.1 Å, ZnS at 2.2 Å", "hse06_gap_eV": 3.44, "spin_orbit_coupling_included": true, "bare_ionisation_energy_eV": 6.8, "bare_electron_affinity_eV": 3.36}, "fit": "2 cells of ZnS(10-10) on 2 of Ag₂ZnSiS₄(010), with [1-210] along [101], in 100.6 Å² and 192 atoms; the film is strained by +3.8% and +2.8% in the plane and −2.5% along its normal", "values": {"valence_offset_eV": -0.1, "conduction_offset_eV": 0.36, "work_of_separation_J_per_m2": 0.56, "shortest_distance_across_A": 2.34, "interface_dipole_eV": 0.01, "alignment": "between types I and II, as the two valence edges are nearly level"}, "standard_errors": {}, "definitions": {"valence_offset_eV": "The film's valence edge less the substrate's.", "conduction_offset_eV": "The film's conduction edge less the substrate's.", "work_of_separation_J_per_m2": "The energy to part the interface into two relaxed slabs, with the film still strained.", "shortest_distance_across_A": "The shortest distance between an atom of the substrate and one of the film.", "interface_dipole_eV": "How far joining raises the film's levels against the substrate's, from where a common vacuum level puts them."}, "search": ["the learned potential PET-MAD, with D3's dispersion, relaxed 32 placings, and has a work of separation of 0.56 J/m² for this one", "Ag₂ZnSiS₄ ends, before relaxing and in one cell of its face, in AgZnS₂, SiS at 1.0 Å, AgS at 1.3 Å", "ZnS ends, before relaxing and in one cell of its face, in ZnS, Zn₂S₂ at 1.1 Å, ZnS at 2.2 Å"], "other_endings": [], "bonding": "shortest distance across 2.34 Å (S–Zn, the film's atom first); contacts within 1.17 times their covalent radii and 0.7 Å of both atoms' shortest: S–Zn 1.0 per nm² at 2.34 Å, Zn–S 2.0 per nm² at 2.36–2.44 Å, S–Ag 1.0 per nm² at 2.54 Å", "structure": {"cell_A": [[-0.065, 7.858, 0.0], [-12.804, 0.0, 0.0], [0.0, 0.0, 51.2]], "symbols": "S Ag S Zn S Si Ag S S Ag Si S Zn S Ag S S Ag S Zn S Si Ag S S Ag Si S Zn S Ag S S Ag S Zn S Si Ag S S Ag Si S Zn S Ag S S Ag S Zn S Si Ag S S Ag Si S Zn S Ag S S Ag S Zn S Si Ag S S Ag Si S Zn S Ag S S Ag S Zn S Si Ag S S Ag Si S Zn S Ag S Zn S Zn Zn S S Zn S Zn S Zn Zn S S Zn S Zn S Zn Zn S S Zn S Zn S Zn Zn S S Zn S Zn S Zn Zn S S Zn S Zn S Zn Zn S S Zn S Zn S Zn Zn S S Zn S Zn S Zn Zn S S Zn S Zn S Zn Zn S S Zn S Zn S Zn Zn S S Zn S Zn S Zn Zn S S Zn S Zn S Zn Zn S S Zn S", "substrate_atoms": 96, "positions_from_the_learned_potential_A": [[-2.71, 6.22, 6.67], [-0.47, 5.83, 7.55], [-2.36, 1.84, 6.99], [-0.25, 1.88, 7.73], [-5.32, 0.06, 7.6], [-3.16, 0.03, 7.81], [-3.05, 4.12, 8.02], [-5.66, 3.83, 8.37], [-2.61, 7.84, 9.9], [-6.47, 7.83, 9.95], [-6.39, 3.99, 10.37], [-2.12, 4.07, 10.44], [-3.21, 5.99, 11.15], [-5.55, 5.76, 11.2], [-3.32, 1.98, 11.21], [-5.81, 2.17, 11.34], [-2.62, 6.13, 13.42], [-0.14, 5.9, 13.55], [-2.35, 1.79, 13.58], [-0.02, 2.03, 13.59], [-5.31, 0.14, 14.34], [-3.19, 0.04, 14.44], [-3.23, 3.93, 14.65], [-5.75, 3.87, 14.82], [-2.59, 7.8, 16.47], [-6.47, 7.86, 16.64], [-6.42, 3.97, 16.85], [-2.14, 4.07, 16.94], [-3.26, 5.96, 17.7], [-5.58, 5.72, 17.71], [-3.31, 1.98, 17.74], [-5.79, 2.2, 17.87], [-2.65, 6.1, 19.97], [-0.15, 5.98, 20.05], [-2.32, 1.84, 20.12], [-12.77, 2.07, 20.14], [-5.28, 0.16, 20.8], [-3.16, 0.06, 20.92], [-3.11, 3.92, 21.48], [-5.67, 3.91, 21.31], [-2.5, 7.75, 22.94], [-6.57, 7.76, 22.99], [-6.5, 3.87, 23.28], [-2.1, 4.07, 23.92], [-3.45, 5.82, 23.57], [-5.65, 5.68, 24.2], [-3.4, 2.0, 23.78], [-5.81, 2.1, 24.25], [-9.11, 6.22, 6.67], [-6.87, 5.83, 7.55], [-8.76, 1.84, 6.99], [-6.65, 1.88, 7.73], [-11.72, 0.06, 7.6], [-9.57, 0.03, 7.81], [-9.45, 4.12, 8.02], [-12.06, 3.83, 8.37], [-9.02, 7.84, 9.9], [-12.87, 7.83, 9.95], [-12.8, 3.99, 10.37], [-8.52, 4.07, 10.44], [-9.61, 5.99, 11.15], [-11.95, 5.76, 11.2], [-9.72, 1.98, 11.21], [-12.21, 2.17, 11.34], [-9.03, 6.13, 13.42], [-6.54, 5.9, 13.55], [-8.75, 1.79, 13.58], [-6.43, 2.03, 13.59], [-11.71, 0.14, 14.34], [-9.59, 0.04, 14.44], [-9.64, 3.93, 14.65], [-12.16, 3.87, 14.82], [-8.99, 7.8, 16.47], [-12.87, 7.86, 16.64], [-12.82, 3.97, 16.85], [-8.54, 4.07, 16.94], [-9.66, 5.96, 17.7], [-11.98, 5.72, 17.71], [-9.71, 1.98, 17.74], [-12.19, 2.2, 17.87], [-9.04, 6.11, 19.94], [-6.57, 5.92, 20.1], [-8.73, 1.76, 20.11], [-6.42, 2.06, 20.11], [-11.71, 0.16, 20.85], [-9.59, 0.02, 20.99], [-9.8, 3.89, 21.05], [-12.3, 3.94, 21.37], [-9.04, 7.74, 23.02], [-12.64, 7.84, 23.27], [-12.73, 3.92, 23.5], [-8.59, 3.95, 23.31], [-9.65, 5.81, 24.25], [-11.94, 5.69, 24.35], [-9.9, 1.89, 24.27], [-12.34, 2.15, 24.48], [-0.31, 3.97, 43.93], [-2.4, 3.97, 44.53], [-3.25, 5.93, 43.56], [-9.74, 5.93, 42.92], [-5.56, 5.93, 43.55], [-11.96, 5.94, 43.46], [-6.01, 0.04, 42.5], [-8.64, 0.05, 42.45], [-12.83, 5.93, 41.18], [-2.35, 5.93, 41.26], [-3.12, 3.96, 40.22], [-9.5, 3.96, 40.22], [-5.49, 3.98, 40.21], [-11.88, 3.97, 40.26], [-6.31, 5.94, 39.2], [-8.69, 5.93, 39.23], [-12.7, 3.97, 38.07], [-2.27, 3.96, 38.04], [-3.11, 5.92, 37.02], [-9.51, 5.92, 37.04], [-5.48, 5.94, 37.02], [-11.89, 5.94, 37.05], [-6.26, 0.05, 35.99], [-8.64, 0.04, 36.02], [-12.71, 5.94, 34.87], [-2.29, 5.93, 34.84], [-3.1, 3.96, 33.82], [-9.5, 3.96, 33.84], [-5.47, 3.98, 33.81], [-11.87, 3.98, 33.84], [-6.31, 5.94, 32.79], [-8.69, 5.93, 32.82], [-12.7, 3.97, 31.66], [-2.27, 3.96, 31.63], [-3.11, 5.93, 30.63], [-9.57, 5.93, 30.66], [-5.49, 5.95, 30.6], [-11.92, 5.95, 30.67], [-6.35, 0.03, 29.6], [-8.69, 0.03, 29.66], [-12.52, 5.95, 28.39], [-2.3, 5.94, 28.37], [-3.32, 3.96, 27.86], [-9.66, 3.96, 27.48], [-5.56, 3.97, 27.45], [-11.94, 3.98, 27.42], [-6.49, 5.89, 26.47], [-8.79, 5.95, 26.43], [-0.28, 0.04, 43.93], [-2.36, 0.04, 44.53], [-3.22, 2.0, 43.56], [-9.7, 2.0, 42.92], [-5.53, 2.0, 43.55], [-11.92, 2.01, 43.46], [-6.04, 3.97, 42.5], [-8.68, 3.97, 42.45], [-12.8, 2.0, 41.18], [-2.32, 2.0, 41.26], [-3.09, 0.04, 40.22], [-9.46, 0.03, 40.22], [-5.46, 0.05, 40.21], [-11.84, 0.04, 40.26], [-6.28, 2.01, 39.2], [-8.66, 2.0, 39.23], [-12.66, 0.04, 38.07], [-2.24, 0.04, 38.04], [-3.08, 1.99, 37.02], [-9.48, 2.0, 37.04], [-5.45, 2.01, 37.02], [-11.85, 2.01, 37.05], [-6.29, 3.97, 35.99], [-8.67, 3.97, 36.02], [-12.68, 2.01, 34.87], [-2.25, 2.0, 34.84], [-3.06, 0.03, 33.82], [-9.46, 0.03, 33.84], [-5.43, 0.05, 33.81], [-11.84, 0.05, 33.84], [-6.28, 2.01, 32.79], [-8.66, 2.0, 32.82], [-12.66, 0.04, 31.66], [-2.24, 0.04, 31.63], [-3.08, 2.0, 30.63], [-9.52, 2.0, 30.64], [-5.46, 1.99, 30.59], [-11.88, 2.0, 30.66], [-6.39, 3.97, 29.67], [-8.72, 3.99, 29.66], [-12.48, 1.99, 28.37], [-2.26, 2.0, 28.38], [-3.32, 0.04, 27.88], [-9.63, 0.05, 27.48], [-5.53, 0.04, 27.34], [-11.91, 0.03, 27.33], [-6.52, 2.04, 26.48], [-8.77, 2.01, 26.56]], "relaxed_positions_A": [[-2.71, 6.22, 6.67], [-0.47, 5.83, 7.55], [-2.36, 1.84, 6.99], [-0.25, 1.88, 7.73], [-5.32, 0.06, 7.6], [-3.16, 0.03, 7.81], [-3.05, 4.12, 8.02], [-5.66, 3.83, 8.37], [-2.61, 7.84, 9.9], [-6.47, 7.83, 9.95], [-6.39, 3.99, 10.37], [-2.12, 4.07, 10.44], [-3.21, 5.99, 11.15], [-5.55, 5.76, 11.2], [-3.32, 1.98, 11.21], [-5.81, 2.17, 11.34], [-2.62, 6.13, 13.42], [-0.14, 5.9, 13.55], [-2.35, 1.79, 13.58], [-0.02, 2.03, 13.59], [-5.31, 0.14, 14.34], [-3.19, 0.04, 14.44], [-3.23, 3.93, 14.65], [-5.75, 3.87, 14.82], [-2.59, 7.8, 16.47], [-6.47, 7.86, 16.64], [-6.42, 3.97, 16.85], [-2.14, 4.07, 16.94], [-3.26, 5.96, 17.7], [-5.58, 5.72, 17.71], [-3.31, 1.98, 17.74], [-5.79, 2.2, 17.87], [-2.65, 6.1, 19.96], [-0.16, 5.97, 20.06], [-2.34, 1.84, 20.11], [-12.79, 2.06, 20.14], [-5.29, 0.16, 20.82], [-3.17, 0.06, 20.93], [-3.1, 3.92, 21.44], [-5.67, 3.9, 21.31], [-2.51, 7.75, 22.94], [-6.57, 7.78, 23.03], [-6.49, 3.88, 23.29], [-2.1, 4.06, 23.88], [-3.45, 5.81, 23.54], [-5.65, 5.69, 24.2], [-3.4, 2.0, 23.78], [-5.8, 2.11, 24.26], [-9.11, 6.22, 6.67], [-6.87, 5.83, 7.55], [-8.76, 1.84, 6.99], [-6.65, 1.88, 7.73], [-11.72, 0.06, 7.6], [-9.57, 0.03, 7.81], [-9.45, 4.12, 8.02], [-12.06, 3.83, 8.37], [-9.02, 7.84, 9.9], [-12.87, 7.83, 9.95], [-12.8, 3.99, 10.37], [-8.52, 4.07, 10.44], [-9.61, 5.99, 11.15], [-11.95, 5.76, 11.2], [-9.72, 1.98, 11.21], [-12.21, 2.17, 11.34], [-9.03, 6.13, 13.42], [-6.54, 5.9, 13.55], [-8.75, 1.79, 13.58], [-6.43, 2.03, 13.59], [-11.71, 0.14, 14.34], [-9.59, 0.04, 14.44], [-9.64, 3.93, 14.65], [-12.16, 3.87, 14.82], [-8.99, 7.8, 16.47], [-12.87, 7.86, 16.64], [-12.82, 3.97, 16.85], [-8.54, 4.07, 16.94], [-9.66, 5.96, 17.7], [-11.98, 5.72, 17.71], [-9.71, 1.98, 17.74], [-12.19, 2.2, 17.87], [-9.03, 6.11, 19.94], [-6.57, 5.92, 20.08], [-8.74, 1.77, 20.11], [-6.43, 2.06, 20.11], [-11.71, 0.16, 20.85], [-9.59, 0.02, 20.99], [-9.79, 3.9, 21.04], [-12.28, 3.93, 21.36], [-9.05, 7.74, 23.03], [-12.67, 7.82, 23.26], [-12.72, 3.91, 23.49], [-8.58, 3.96, 23.3], [-9.65, 5.8, 24.26], [-11.95, 5.68, 24.34], [-9.88, 1.93, 24.28], [-12.33, 2.13, 24.47], [-0.32, 3.97, 43.94], [-2.4, 3.97, 44.54], [-3.26, 5.93, 43.57], [-9.74, 5.93, 42.94], [-5.57, 5.93, 43.56], [-11.96, 5.94, 43.48], [-6.01, 0.04, 42.52], [-8.65, 0.05, 42.47], [-12.84, 5.93, 41.2], [-2.36, 5.93, 41.27], [-3.13, 3.97, 40.24], [-9.5, 3.96, 40.23], [-5.5, 3.98, 40.22], [-11.88, 3.97, 40.28], [-6.31, 5.94, 39.21], [-8.69, 5.93, 39.24], [-12.7, 3.97, 38.09], [-2.28, 3.97, 38.06], [-3.12, 5.92, 37.04], [-9.52, 5.92, 37.06], [-5.49, 5.94, 37.03], [-11.89, 5.94, 37.06], [-6.27, 0.05, 36.01], [-8.65, 0.04, 36.04], [-12.72, 5.94, 34.88], [-2.29, 5.93, 34.85], [-3.1, 3.96, 33.83], [-9.5, 3.96, 33.85], [-5.47, 3.98, 33.83], [-11.87, 3.98, 33.86], [-6.31, 5.94, 32.8], [-8.69, 5.93, 32.83], [-12.7, 3.97, 31.68], [-2.28, 3.97, 31.65], [-3.11, 5.93, 30.64], [-9.57, 5.93, 30.67], [-5.49, 5.95, 30.61], [-11.92, 5.95, 30.68], [-6.36, 0.04, 29.62], [-8.69, 0.03, 29.66], [-12.52, 5.95, 28.4], [-2.3, 5.94, 28.39], [-3.31, 3.96, 27.86], [-9.66, 3.96, 27.47], [-5.55, 3.97, 27.47], [-11.93, 3.98, 27.42], [-6.49, 5.89, 26.48], [-8.78, 5.96, 26.43], [-0.29, 0.04, 43.94], [-2.37, 0.04, 44.54], [-3.23, 2.0, 43.57], [-9.71, 2.0, 42.94], [-5.54, 2.0, 43.56], [-11.93, 2.01, 43.48], [-6.04, 3.97, 42.52], [-8.68, 3.97, 42.47], [-12.81, 2.0, 41.2], [-2.32, 2.0, 41.27], [-3.1, 0.04, 40.24], [-9.47, 0.03, 40.23], [-5.47, 0.05, 40.22], [-11.85, 0.04, 40.28], [-6.28, 2.01, 39.21], [-8.66, 2.0, 39.24], [-12.67, 0.04, 38.09], [-2.24, 0.04, 38.06], [-3.08, 1.99, 37.04], [-9.49, 2.0, 37.06], [-5.46, 2.01, 37.03], [-11.86, 2.01, 37.06], [-6.3, 3.98, 36.01], [-8.68, 3.97, 36.04], [-12.68, 2.01, 34.88], [-2.26, 2.0, 34.85], [-3.07, 0.03, 33.83], [-9.47, 0.03, 33.85], [-5.44, 0.05, 33.83], [-11.84, 0.05, 33.86], [-6.28, 2.01, 32.8], [-8.66, 2.0, 32.83], [-12.67, 0.04, 31.68], [-2.24, 0.04, 31.65], [-3.08, 2.0, 30.64], [-9.53, 2.01, 30.65], [-5.46, 2.0, 30.6], [-11.89, 2.01, 30.67], [-6.39, 3.97, 29.68], [-8.72, 3.99, 29.67], [-12.47, 1.99, 28.38], [-2.26, 2.0, 28.38], [-3.31, 0.03, 27.88], [-9.63, 0.06, 27.49], [-5.53, 0.04, 27.35], [-11.91, 0.03, 27.33], [-6.51, 2.05, 26.5], [-8.76, 2.01, 26.56]], "largest_force_eV_per_A": 0.02}, "notes_on_the_results": {"known_limit": "The library's P6₃mc ZnS is the 4H polytype, and not wurtzite, which has the same space group."}, "run_times": ["structure search with the learned potential PET-MAD and D3 (192 atoms): 290 s on 16 vCPUs (AMD EPYC).", "r²SCAN+rVV10 potentials and edges of a bulk crystal in our DFT code, 2 runs (8 to 16 atoms): 7 to 14 s each on 16 vCPUs (AMD EPYC).", "HSE06 band edges of a bulk crystal in our DFT code, 2 runs (8 to 16 atoms): 9 to 20 s each on 16 vCPUs (AMD EPYC, Intel Xeon).", "r²SCAN+rVV10 relaxation of a slab in our DFT code, 3 runs (96 to 192 atoms): 52 to 221 s each on 16 vCPUs (AMD EPYC, Intel Xeon).", "r²SCAN+rVV10 single point of a slab in our DFT code, 3 runs (96 to 192 atoms): 53 to 281 s each on 16 vCPUs (AMD EPYC, Intel Xeon)."]}